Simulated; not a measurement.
{"formula": "LuYO3", "space_group": "C2", "property": "elastic stiffness", "method": {"name": "r²SCAN, from the stresses under strains of about 1% with the atoms relaxed, at 0 K", "program": "dft", "known_error": "In our tests of r²SCAN on semiconductors and insulators without moments, the bulk modulus was typically 6% from the measured one (167 crystals), and the shear modulus 4%, mostly too high (57)."}, "notes": ["The constants are the independent ones, in Voigt's notation, with x along a and y in the plane of a and b.", "The first three moduli are a polycrystal's, as Hill's means of Reuss's and Voigt's bounds, and they give the sound speeds and the Debye temperature. The hydrostatic bulk modulus is a single crystal's, in the limit of zero pressure. The minimum conductivity is Cahill's estimate of what vibrations alone would carry in the same solid fully disordered, at high temperature, and isn't the crystal's.", "An elastically stable crystal can still have unstable vibrations.", "The remaining notes are on the crystal's structure and ground state.", "The gap in r²SCAN is typically 20 to 30% too narrow, by our tests."], "structure": {"cell": {"a": 14.822, "b": 10.485, "c": 10.481, "beta": 135}, "sites": [["Lu", "2a", 0, 0, 0], ["Lu", "2a", 0, 0.4987, 0], ["Lu", "4c", 0.2181, 0.4671, 0.9683], ["Lu", "4c", 0.249, 0.2171, 0.2156], ["Lu", "4c", 0.2491, 0.717, 0.2806], ["Y", "2b", 0, 0.4357, 0.5], ["Y", "2b", 0, 0.9343, 0.5], ["Y", "4c", 0.0009, 0.217, 0.7515], ["Y", "4c", 0.0024, 0.7175, 0.7549], ["Y", "4c", 0.2187, 0.9671, 0.4684], ["O", "4c", 0.0994, 0.3477, 0.9925], ["O", "4c", 0.0989, 0.8472, 0.2039], ["O", "4c", 0.101, 0.0886, 0.4936], ["O", "4c", 0.1016, 0.5882, 0.7109], ["O", "4c", 0.1278, 0.5756, 0.2768], ["O", "4c", 0.1299, 0.3566, 0.4793], ["O", "4c", 0.1302, 0.0733, 0.9791], ["O", "4c", 0.1323, 0.8589, 0.785], ["O", "4c", 0.1407, 0.1195, 0.2578], ["O", "4c", 0.1422, 0.8123, 0.5228], ["O", "4c", 0.1442, 0.616, 0.0255], ["O", "4c", 0.1454, 0.316, 0.7663]], "relaxed_in": "r²SCAN", "starting_structure": "a guess, made by putting other elements into another crystal's structure, and relaxing or resizing it with learned potentials"}, "values": {"bulk_modulus_GPa": 156, "shear_modulus_GPa": 70.2, "young_modulus_GPa": 183, "poisson_ratio": 0.3, "elastically_stable": true, "elastic_constants_GPa": {"C11": 256, "C12": 117, "C13": 96.5, "C22": 235, "C23": 117, "C33": 256, "C44": 78.6, "C55": 58.9, "C66": 78.6, "C15": 0.3, "C25": 0.0, "C35": 0.2, "C46": -0.3}, "density_g_per_cm3": 7.19, "hydrostatic_bulk_modulus_GPa": 156, "bulk_modulus_bounds_GPa": [156, 156], "shear_modulus_bounds_GPa": [69.5, 70.9], "universal_anisotropy_index": 0.1, "bulk_over_shear_modulus": 2.23, "young_moduli_along_x_y_z_GPa": [190, 157, 190], "linear_compressibilities_along_x_y_z_per_TPa": [2.13, 2.13, 2.13], "longitudinal_sound_speed_km_per_s": 5.9, "transverse_sound_speed_km_per_s": 3.12, "mean_sound_speed_km_per_s": 3.49, "debye_temperature_K": 427, "minimum_lattice_thermal_conductivity_W_per_m_K": 1.1}, "ground_state": {"method": "r²SCAN", "program": "dft", "energy_above_hull_meV_per_atom": 3, "magnetic_order": "none"}, "run_times": {"this_property": ["r²SCAN relaxation in a fixed cell for the elastic constants, 9 runs (40 atoms, 32 k-points): from 36 s (3 steps) to 72 s (5 steps) on 16 vCPUs (AMD EPYC), summing to 8.4 min."]}}